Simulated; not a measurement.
{"series": "Wet etching by HF₂⁻, with 3 further water molecules: Si–H, with H or CH₃ on the centre", "what_changes": "the number of CH₃ groups on the centre", "about": "These values are gathered from the members' own records, and the series may have further members that aren't given here. A pair of members is compared in the methods that have both. The methods disagree on it if two put it in opposite orders, each by more than any stated margin, and it's otherwise too close to tell if one is within that margin. Signs are counted likewise. A percentage is null where the mean size is within the margin. Agreement between methods doesn't show that they're right.", "quantities": [{"quantity": "the free-energy barrier at 25 °C, in kJ/mol, as the largest rise from the separate reactants, their complex or an intermediate", "methods_and_checks": ["Each cluster is a free molecule, whose name gives the bond that breaks after a dash, or as atoms 1 and 2 of its SMILES, and one step's rate isn't a film's etch rate. The functionals' values are def2-TZVPD single points by PySCF 2.15.1, in SMD water unless another continuum is named, on B3LYP-D4's structures, which a learned potential proposed, and with B3LYP-D4's vibrations. Any CCSD(T) is Psi4 1.11's DLPNO, with MP2's correction to the basis limit and ωB97M-V's solvation. The separate reactants are the cluster alone, and the etchant with its waters, each at 1 mol/L but for water, which is pure. Every method's barrier is along the path whose top is the lowest found by ωB97M-V, though it may start from a minimum beside that path, and every method's highest free energy is on that same path, which needn't be the lowest by the other methods. These calculations missed their check against measurements. ωB97M-V's barriers are 13 kJ/mol (17%) off on average for molecules in water, and order 49 of 53 clearly different pairs rightly, but its differences are about as far off as the measured ones are large. Against films' etch rates it's 27 kJ/mol (30%) off for Si, Ge and their compounds, and 44 (54%) too low for metals' oxides. It orders only 24 of 35 clear pairs of films rightly, and wrongly makes nitride faster than silica in dilute HF, and Ge slower than Si in H₂O₂."], "members": [{"member": "SiH₃–H", "note": "Associative.", "ωB97M-V": 79.3, "PBE0-D3(BJ)": 76.7, "r²SCAN-D4": 74.9, "LC-ωPBE-D3(BJ)": 82.3, "CCSD(T)": 89.3, "ωB97M-V in C-PCM": 75.4}, {"member": "SiH₂(CH₃)–H", "note": "Associative.", "ωB97M-V": 89.9, "PBE0-D3(BJ)": 90.2, "r²SCAN-D4": 85.9, "LC-ωPBE-D3(BJ)": 93.9, "CCSD(T)": 100.2, "ωB97M-V in C-PCM": 83.5}, {"member": "SiH(CH₃)₂–H", "note": "Direct.", "ωB97M-V": 93.5, "PBE0-D3(BJ)": 95.6, "r²SCAN-D4": 83.9, "LC-ωPBE-D3(BJ)": 98.8, "CCSD(T)": 103.7, "ωB97M-V in C-PCM": 99.6}, {"member": "Si(CH₃)₃–H", "note": "Direct.", "ωB97M-V": 106.0, "PBE0-D3(BJ)": 106.8, "r²SCAN-D4": 94.7, "LC-ωPBE-D3(BJ)": 114.2, "CCSD(T)": 115.9, "ωB97M-V in C-PCM": 106.6}], "agreement": {"margin": 4.0, "all methods": {"on_each_member's_sign": {"agree": 4, "disagree": 0}, "on_each_pair's_order": {"agree": 5, "disagree": 0, "too_close_to_tell": 1}}, "PBE0-D3(BJ) against ωB97M-V": {"on_each_member's_sign": {"agree": 4, "disagree": 0}, "on_each_pair's_order": {"agree": 5, "disagree": 0, "too_close_to_tell": 1}, "mean_difference": 0.15, "mean_absolute_difference_as_percent_of_the_mean_size": 1.6, "mean_absolute_difference_in_changes_between_members_as_percent_of_their_mean_size": 17.4}, "r²SCAN-D4 against ωB97M-V": {"on_each_member's_sign": {"agree": 4, "disagree": 0}, "on_each_pair's_order": {"agree": 5, "disagree": 0, "too_close_to_tell": 1}, "mean_difference": -7.32, "mean_absolute_difference_as_percent_of_the_mean_size": 7.9, "mean_absolute_difference_in_changes_between_members_as_percent_of_their_mean_size": 32.4}, "LC-ωPBE-D3(BJ) against ωB97M-V": {"on_each_member's_sign": {"agree": 4, "disagree": 0}, "on_each_pair's_order": {"agree": 5, "disagree": 0, "too_close_to_tell": 1}, "mean_difference": 5.12, "mean_absolute_difference_as_percent_of_the_mean_size": 5.6, "mean_absolute_difference_in_changes_between_members_as_percent_of_their_mean_size": 20.2}, "CCSD(T) against ωB97M-V": {"on_each_member's_sign": {"agree": 4, "disagree": 0}, "on_each_pair's_order": {"agree": 5, "disagree": 0, "too_close_to_tell": 1}, "mean_difference": 10.1, "mean_absolute_difference_as_percent_of_the_mean_size": 11.0, "mean_absolute_difference_in_changes_between_members_as_percent_of_their_mean_size": 1.7}, "ωB97M-V in C-PCM against ωB97M-V": {"on_each_member's_sign": {"agree": 4, "disagree": 0}, "on_each_pair's_order": {"agree": 5, "disagree": 0, "too_close_to_tell": 1}, "mean_difference": -0.9, "mean_absolute_difference_as_percent_of_the_mean_size": 4.6, "mean_absolute_difference_in_changes_between_members_as_percent_of_their_mean_size": 50.2}}}, {"quantity": "the path's highest free energy above the separate reactants at 25 °C, in kJ/mol", "methods_and_checks": ["Each cluster is a free molecule, whose name gives the bond that breaks after a dash, or as atoms 1 and 2 of its SMILES, and one step's rate isn't a film's etch rate. The functionals' values are def2-TZVPD single points by PySCF 2.15.1, in SMD water unless another continuum is named, on B3LYP-D4's structures, which a learned potential proposed, and with B3LYP-D4's vibrations. Any CCSD(T) is Psi4 1.11's DLPNO, with MP2's correction to the basis limit and ωB97M-V's solvation. The separate reactants are the cluster alone, and the etchant with its waters, each at 1 mol/L but for water, which is pure. Every method's barrier is along the path whose top is the lowest found by ωB97M-V, though it may start from a minimum beside that path, and every method's highest free energy is on that same path, which needn't be the lowest by the other methods. These calculations missed their check against measurements. ωB97M-V's barriers are 13 kJ/mol (17%) off on average for molecules in water, and order 49 of 53 clearly different pairs rightly, but its differences are about as far off as the measured ones are large. Against films' etch rates it's 27 kJ/mol (30%) off for Si, Ge and their compounds, and 44 (54%) too low for metals' oxides. It orders only 24 of 35 clear pairs of films rightly, and wrongly makes nitride faster than silica in dilute HF, and Ge slower than Si in H₂O₂."], "members": [{"member": "SiH₃–H", "ωB97M-V": 79.3, "PBE0-D3(BJ)": 76.7, "r²SCAN-D4": 74.9, "LC-ωPBE-D3(BJ)": 82.3, "CCSD(T)": 89.3, "ωB97M-V in C-PCM": 75.4}, {"member": "SiH₂(CH₃)–H", "ωB97M-V": 89.9, "PBE0-D3(BJ)": 90.2, "r²SCAN-D4": 85.9, "LC-ωPBE-D3(BJ)": 93.9, "CCSD(T)": 100.2, "ωB97M-V in C-PCM": 83.5}, {"member": "SiH(CH₃)₂–H", "ωB97M-V": 93.5, "PBE0-D3(BJ)": 95.6, "r²SCAN-D4": 83.9, "LC-ωPBE-D3(BJ)": 98.8, "CCSD(T)": 103.7, "ωB97M-V in C-PCM": 99.6}, {"member": "Si(CH₃)₃–H", "ωB97M-V": 106.0, "PBE0-D3(BJ)": 106.8, "r²SCAN-D4": 94.7, "LC-ωPBE-D3(BJ)": 114.2, "CCSD(T)": 115.9, "ωB97M-V in C-PCM": 106.6}], "agreement": {"margin": 4.0, "all methods": {"on_each_member's_sign": {"agree": 4, "disagree": 0}, "on_each_pair's_order": {"agree": 5, "disagree": 0, "too_close_to_tell": 1}}, "PBE0-D3(BJ) against ωB97M-V": {"on_each_member's_sign": {"agree": 4, "disagree": 0}, "on_each_pair's_order": {"agree": 5, "disagree": 0, "too_close_to_tell": 1}, "mean_difference": 0.15, "mean_absolute_difference_as_percent_of_the_mean_size": 1.6, "mean_absolute_difference_in_changes_between_members_as_percent_of_their_mean_size": 17.4}, "r²SCAN-D4 against ωB97M-V": {"on_each_member's_sign": {"agree": 4, "disagree": 0}, "on_each_pair's_order": {"agree": 5, "disagree": 0, "too_close_to_tell": 1}, "mean_difference": -7.32, "mean_absolute_difference_as_percent_of_the_mean_size": 7.9, "mean_absolute_difference_in_changes_between_members_as_percent_of_their_mean_size": 32.4}, "LC-ωPBE-D3(BJ) against ωB97M-V": {"on_each_member's_sign": {"agree": 4, "disagree": 0}, "on_each_pair's_order": {"agree": 5, "disagree": 0, "too_close_to_tell": 1}, "mean_difference": 5.12, "mean_absolute_difference_as_percent_of_the_mean_size": 5.6, "mean_absolute_difference_in_changes_between_members_as_percent_of_their_mean_size": 20.2}, "CCSD(T) against ωB97M-V": {"on_each_member's_sign": {"agree": 4, "disagree": 0}, "on_each_pair's_order": {"agree": 5, "disagree": 0, "too_close_to_tell": 1}, "mean_difference": 10.1, "mean_absolute_difference_as_percent_of_the_mean_size": 11.0, "mean_absolute_difference_in_changes_between_members_as_percent_of_their_mean_size": 1.7}, "ωB97M-V in C-PCM against ωB97M-V": {"on_each_member's_sign": {"agree": 4, "disagree": 0}, "on_each_pair's_order": {"agree": 5, "disagree": 0, "too_close_to_tell": 1}, "mean_difference": -0.9, "mean_absolute_difference_as_percent_of_the_mean_size": 4.6, "mean_absolute_difference_in_changes_between_members_as_percent_of_their_mean_size": 50.2}}}]}